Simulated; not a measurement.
{"property": "nucleation of a metal on a surface: a small cluster, flat against heaped", "metal": "Au", "atoms": 6, "substrate": "Mo(110), with half a layer of O in threefold hollows (2×1)", "series": ["Au clusters on Mo(110), with half a layer of O in threefold hollows (2×1), by the number of atoms", "Clusters of 6 atoms on Mo(110), with half a layer of O in threefold hollows (2×1), by the metal", "Clusters of 6 Au atoms, by the substrate"], "slab": "The slab was cut from the bulk crystal, with 4 atomic layers. The lowest 2 are held at the bulk's places. Its cell has 72 atoms. The pattern of O is borrowed from W(110).", "method": "Plane-wave PAW DFT, with a dipole correction, a 3×3 k-mesh and 0.15 eV of Gaussian smearing, from which the energies are extrapolated to none. r²SCAN+rVV10 (cutoff 570 eV) chose the structures. RPBE (510 eV) and PBEsol (510 eV) relaxed those again wherever they give a value, with no wider search. All are on r²SCAN+rVV10's lattice. In the DFT code each final energy had a search for lower electronic states with collinear spins, which doesn't try every magnetic order. There is no spin–orbit, zero-point or thermal term, and no vibrations were calculated. The free atom is in each method's lowest state, which needn't be the real atom's.", "search": "The learned potentials PET-MAD-S v1.6.0 and PET-OMat-S v1.0.0 (with D3) and a third one relaxed 538 random, grown and altered starts, and any that split or came within 4.3 Å of its periodic image was dropped. r²SCAN+rVV10 at 450 eV on a 2×2 k-mesh shifted off Γ began to relax 14 of their low structures, and went on with 2, of which 1 had the full settings. A potential also chose some of the relaxations' steps, but every structure here ends on DFT's own forces (at most 0.06 eV/Å, or 0.08 in the other relaxed methods).", "definitions": "A cluster is heaped if an atom sits on top of others, or stands over 1.2 Å above one and clearly further from the slab, so an upright one counts. Any other is called flat, and can be tilted, puckered or even three-dimensional. Either may be a saddle. One under which a bond of the slab has parted counts apart, as reacted. Reactions, alloying and defects weren't searched for. But for their difference, the energies are of the lower of flat and heaped, and a positive binding is a gain.", "known_errors": "This method missed our own marks against measurements. In r²SCAN+rVV10, dimers' binding on metals had a median error of 47% (0.09 eV; always guessing the measured median gives 34%), too strong in 6 of 14, with the right sign in 10 of 11 changes over 0.1 eV. Lone atoms' binding, nearly all on metals, had a median error of 26% (0.53 eV; always guessing the measured median gives 15%), too strong in 21 of 26, with the right sign in 48 of 62 changes over 0.1 eV. Whether the flat cluster of six is the lower gave the observed wetting in 50 of 59 pairs, and wrongly said 'wets' in 9 and 'does not wet' in 0, while guessing that metals alone are wetted gets 50. No nitride, silica or passivated face was among these. A search of twice the effort from another seed, on 25 random pairs of this sort, ended over 0.1 eV lower for 8 of 129 structures and as much higher for 1 (by at most 1.2 eV, or 11% of that one's binding against free atoms). It found 6 forms that the first hadn't, and missed 3. With a denser mesh (and a metal one layer thicker) or a wider sheet, the binding per atom of 12 clusters of four against free atoms moved by at most 0.09 eV (2%). Heaped less flat moved by at most 0.11 eV (10% of its mean size), but for one case whose new search missed the lowest heap, by 2.0 eV.", "doubts": ["Some of these results are doubtful; see the notes after them."], "energies_eV": {"binding per atom, against lone adatoms": {"r²SCAN+rVV10": -0.01, "RPBE": -0.02, "PBEsol": 0.01}, "binding of the last atom, against a lone adatom": {"r²SCAN+rVV10": 0.14, "RPBE": -0.23, "PBEsol": 0.04}, "energy per atom over the bulk metal": {"r²SCAN+rVV10": 0.5, "RPBE": 0.26, "PBEsol": 0.48}, "binding per atom, against free atoms": {"r²SCAN+rVV10": 3.32, "RPBE": 2.2, "PBEsol": 3.25}, "binding against two clusters, of 4 and 2 atoms": {"r²SCAN+rVV10": -0.33, "RPBE": -0.43, "PBEsol": -0.38}, "binding against two clusters, of 3 and 3 atoms": {"r²SCAN+rVV10": -1.15, "RPBE": -0.78, "PBEsol": -1.17}}, "agreement_on_the_sign": {"binding per atom, against lone adatoms": "too close to tell, as a value is within 0.04 eV of zero"}, "forms_not_found": {"flat": "The potentials' search gave no flat structure, so DFT tried none."}, "structures_in_r²SCAN+rVV10": {"surface_cell_ang": [[10.89, 0.0], [-3.63, 10.27]], "heaped": {"shape": "three-dimensional", "raised_atoms": 2, "distances_between_neighbours_ang": [2.65, 2.65, 2.67, 2.68, 2.69, 2.86, 2.87], "each_atom's_nearest_in_the_slab_ang": ["Mo 2.73, Mo 2.73, Mo 2.79, O 2.88", "O 3.51", "Mo 2.75, Mo 2.75, Mo 2.80, O 2.92, O 3.04", "Mo 2.75, Mo 2.76, Mo 2.78, O 2.87, O 3.12", "Mo 2.71, Mo 2.79, Mo 2.79, O 2.88, O 3.02, O 3.11", "O 2.94"], "heights_over_the_clean_slab's_highest_atom_but_H_ang": [1.06, 3.08, 1.06, 1.04, 1.01, 2.71], "largest_move_of_a_slab_atom_but_H_ang": 0.12, "bader_charge_e": -1.29, "atoms'_Hirshfeld_moments_muB": [0.0, 0.0, 0.0, 0.0, 0.0, 0.0], "moment_of_the_cell_muB": 0.0, "work_function_eV": 5.12, "binding_within_the_cluster_lifted_off_and_frozen_eV": 9.37, "binding_of_that_frozen_cluster_to_the_slab_eV": 10.57, "distance_to_its_periodic_image_ang": 5.4, "atoms_from_its_middle_ang": ["Au 2.65 -0.15 -0.60", "Au 1.22 0.84 1.42", "Au -1.79 -2.61 -0.60", "Au 1.66 2.54 -0.62", "Au -2.82 0.06 -0.65", "Au -0.92 -0.68 1.05"], "nearest_slab_atoms_ang": ["Mo -2.37 1.53 -2.89", "Mo 1.38 -1.16 -2.79", "Mo 3.99 -1.09 -2.79", "Mo -1.46 -1.04 -2.83", "Mo -0.53 -3.65 -2.80", "Mo 2.20 4.09 -2.82", "Mo 0.43 1.43 -2.83", "Mo 3.11 1.54 -2.77", "Mo -4.11 -1.18 -2.79", "Mo -3.16 -3.75 -2.75", "O -1.00 2.37 -1.69", "O 0.00 -0.20 -1.70", "O -5.51 -0.25 -1.64", "O 0.92 -2.81 -1.65", "O -4.63 -2.82 -1.66", "O 4.61 2.37 -1.61", "O 3.62 4.90 -1.62", "Mo -4.94 1.40 -2.75", "Mo -0.40 3.99 -2.76"]}}, "lone_adatom": {"binding_against_the_free_atom_eV": {"r²SCAN+rVV10": 3.33, "RPBE": 2.22, "PBEsol": 3.24}, "in_r²SCAN+rVV10": {"each_atom's_nearest_in_the_slab_ang": ["Mo 2.72, Mo 2.74, Mo 2.74, O 2.98, O 3.01"], "heights_over_the_clean_slab's_highest_atom_but_H_ang": [1.03], "largest_move_of_a_slab_atom_but_H_ang": 0.09, "bader_charge_e": -0.33, "atoms'_Hirshfeld_moments_muB": [0.0], "moment_of_the_cell_muB": 0.0, "work_function_eV": 4.91}}, "free_atom's_unpaired_electrons": {"r²SCAN+rVV10": 1.0, "RPBE": 1.0, "PBEsol": 1.0}, "bulk_metal_cohesive_energy_eV": {"r²SCAN+rVV10": 3.82, "RPBE": 2.46, "PBEsol": 3.73}, "clean_slab_in_r²SCAN+rVV10": {"work_function_eV": 5.16}, "other_runs": "Those of the lone adatom, the clean slab and the other references are in this pair's record of two atoms, and each smaller cluster's in its own.", "notes_on_the_results": {"doubts": ["With 4, 5 and 6 Au a learned potential gave a lower structure that came too near its periodic image, such as an endless chain, so a larger cell may hold a lower and longer shape."]}, "run_times": ["relaxations with a learned potential, and not DFT, 4 runs (78 atoms): 1 to 32 s each on one shared H100.", "search for a cluster's structures on the learned potential PET-MAD-S v1.6.0 (78 atoms): 450 s on 8 vCPUs (AMD EPYC).", "search for a cluster's structures on the learned potential PET-OMat-S v1.0.0 (78 atoms): 1,072 s on 8 vCPUs (AMD EPYC).", "r²SCAN+rVV10 points of a first look at a cluster, in the DFT code, 8 runs (78 atoms): 10 to 20 s each on one H100.", "r²SCAN+rVV10 points of a first look at a cluster (first steps chosen on PET-MAD-S v1.6.0, corrected to them), in the DFT code, 4 runs (78 atoms): 18 to 24 s each on one H100.", "r²SCAN+rVV10 points of a first look at a cluster (first steps chosen on PET-OMat-S v1.0.0, corrected to them), in the DFT code, 2 runs (78 atoms): 17 to 22 s each on one H100.", "r²SCAN+rVV10 points that relax a cluster (first steps chosen on PET-OMat-S v1.0.0, corrected to them), in the DFT code (78 atoms): 40 s on one H100.", "r²SCAN+rVV10 points that relax a cluster, with the search for lower states (first steps chosen on PET-MAD-S v1.6.0, corrected to them), in the DFT code (78 atoms): 58 s on one H100.", "RPBE points that relax a cluster, with the search for lower states (first steps chosen on PET-MAD-S v1.6.0, corrected to them), in the DFT code (78 atoms): 35 s on one H100.", "PBEsol points that relax a cluster, with the search for lower states (first steps chosen on PET-MAD-S v1.6.0, corrected to them), in the DFT code (78 atoms): 50 s on one H100.", "r²SCAN+rVV10 single points of a cluster lifted off its slab, with the search for lower states, in the DFT code (6 atoms): 16 s on one H100."]}